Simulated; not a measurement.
{"series": "Adsorption of pyrrole on metals with adsorbed O", "what_changes": "the metal, with its usual cover of O", "about": "These values are gathered from the members' own records, and the series may have further members that aren't given here. A pair of members is compared in the methods that have both. The methods disagree on it if two put it in opposite orders, each by more than any stated margin, and it's otherwise too close to tell if one is within that margin. Signs are counted likewise. A percentage is null where the mean size is within the margin. Agreement between methods doesn't show that they're right.", "quantities": [{"quantity": "adsorption energy, in eV", "methods_and_checks": ["Plane-wave PAW DFT, with one adsorbate in a periodic slab's cell. A learned potential proposed the poses, r²SCAN+rVV10 relaxed the best, and the other functionals took its lowest structure, which they relaxed again on metals and left as it was elsewhere, so another form may be lower in them. Each value is for the lowest structure found in which the adsorbate stays whole, counted from the clean slab and the free adsorbate, and is negative for binding. A member that reacted in every start, or in effect in its lowest structure, is missing. Reactions weren't searched for and no barrier was calculated, so a member with no remark on a lower product may be only metastable too. Members can also differ in their cell, as each one's coverage shows, and unlike surfaces in their slab's thickness and in how fully they're ended."], "members": [{"member": "Mo(110), with half a layer of O in threefold hollows (2×1)", "note": "0.9 per nm²; C partly bonded to the surface's Mo at 2.78 Å, hydrogen-bonded; its class is unchecked against measurements", "r²SCAN+rVV10": -1.05, "rev-vdW-DF2": -0.89, "vdW-DF2": -0.7}, {"member": "W(110), with half a layer of O in threefold hollows (2×1)", "note": "0.9 per nm²; C partly bonded to the surface's W at 2.81 Å, hydrogen-bonded; its class is unchecked against measurements", "r²SCAN+rVV10": -0.96, "rev-vdW-DF2": -0.81, "vdW-DF2": -0.64}, {"member": "Ir(111), with a quarter layer of O in fcc hollows (2×2)", "note": "1.0 per nm²; C bonded to the surface's O at 1.34 Å, with 2 Ir–O bonds of the slab opened; its class is unchecked against measurements", "r²SCAN+rVV10": -2.23, "rev-vdW-DF2": -1.91, "vdW-DF2": -0.29}], "agreement": {"margin": 0.05, "all methods": {"on_each_member's_sign": {"agree": 3, "disagree": 0}, "on_each_pair's_order": {"agree": 1, "disagree": 2}}, "rev-vdW-DF2 against r²SCAN+rVV10": {"on_each_member's_sign": {"agree": 3, "disagree": 0}, "on_each_pair's_order": {"agree": 3, "disagree": 0}, "mean_difference": 0.21, "mean_absolute_difference_as_percent_of_the_mean_size": 14.9, "mean_absolute_difference_in_changes_between_members_as_percent_of_their_mean_size": 13.4}, "vdW-DF2 against r²SCAN+rVV10": {"on_each_member's_sign": {"agree": 3, "disagree": 0}, "on_each_pair's_order": {"agree": 1, "disagree": 2}, "mean_difference": 0.87, "mean_absolute_difference_as_percent_of_the_mean_size": 61.6, "mean_absolute_difference_in_changes_between_members_as_percent_of_their_mean_size": 127.6}}}]}